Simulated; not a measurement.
{"material": "R-3m Ca₂AsI(10-14) on P-4m2 CdZnTe₂(001) [zincblende (100)]", "family": "junctions of semiconductors and insulators", "design": {"substrate": "CdZnTe2", "film": "Ca2AsI", "fit": 1}, "method": "One abrupt interface between two stoichiometric slabs in vacuum, at 0 K, with the film strained to the substrate. Indices are on the axes of each space group's standard setting. Each crystal was relaxed beforehand in r²SCAN+rVV10 in VASP. The learned potential PET-MAD ranked its faces and endings, and with D3 chose the arrangement, and but for magnetic metals and some other magnets set the film's thinning and inner displacements and each slab's far face, which DFT holds as they are. r²SCAN+rVV10 in our DFT code (PAW, 480 eV, dipole correction) relaxed up to 6 Å on each side of the interface, and the same atoms of each slab alone, for up to three pairs of endings. The values are those of the pair with the highest work of separation less the cost of its two cuts, which is the potential's less what the bare slabs gain in DFT. Band edges are those of the unstrained bulk crystals in HSE06, plus any spin–orbit shift from r²SCAN in VASP, lined up by the atoms' potentials in each slab's middle, and followed to the interface along any field there.", "check_against_measurements": {"summary": "The valence offsets were compared with published measurements on 103 pairs, whatever face was measured, and the conduction offsets on 40, many of them derived from measured gaps. They were 0.91 and 0.93 eV off (root mean square). Half of the valence offsets were within 0.38 eV, but 19 missed by over 1 eV, and the worst by 3.9 eV. Sorted afterwards, those with a face that is said to be made neutral by a partly filled plane, or with a warning of a field, did no better than predicting no change, and those with a gap of over 6 eV were about 1.2 eV off. The work and the dipole are unchecked. About a fifth of the library was added after this comparison: most of its magnets, ordered alloys and semimetals, every crystal of over 24 atoms, and those with Pr, Nd or a noble gas.", "properties": {"valence offset": {"bar": "missed, with a mean error in a change of 0.92 eV, against a bar of 0.35 and 1.76 for predicting no change", "least_change_taken_as_resolved": "0.95 eV"}, "conduction offset": {"bar": "missed, with a mean error in a change of 0.70 eV, against a bar of 0.35 and 1.42 for predicting no change", "least_change_taken_as_resolved": "0.95 eV"}}}, "warnings": ["Under this face, CdZnTe₂'s ordered cell has planes with unlike shares of Cd and Zn, where a random alloy's are alike. So its bare levels and the values belong to this ordering and ending, and needn't be the alloy's.", "CdZnTe₂ is a small ordered cell, which stands for a crystal whose mixed atoms are usually disordered. Its gap and band edges may differ from a random one's by a few tenths of an eV.", "Nothing tests how far the two crystals would react in time, or whether this interface could be grown. Other faces, endings or oxygen contents can give very different values."], "caution": "Some of these results are doubtful; see the notes after them.", "substrate": {"formula": "CdZnTe2", "space_group": "P-4m2", "lattice_lengths_A": [4.431, 4.431, 6.381], "face": "(001)", "cells_in_the_ending": 2, "outer_planes_before_relaxing": "Zn, Te₂ at 1.5 Å", "on_the_relaxed_bare_face": "each element's outermost atom lies at a depth of 0.0 Å for Zn, 0.0 Å for Te and 1.8 Å for Cd", "hse06_gap_eV": 1.53, "r2scan_rvv10_gap_without_spin_orbit_coupling_eV": 1.36, "spin_orbit_coupling_included": true, "bare_ionisation_energy_eV": 5.2, "bare_electron_affinity_eV": 3.67}, "film": {"formula": "Ca2AsI", "space_group": "R-3m", "lattice_lengths_A": [4.372, 4.372, 22.211], "face": "(10-14)", "cells_in_the_ending": 1, "outer_planes_before_relaxing": "CaAsI, Ca at 0.5 Å", "on_the_relaxed_bare_face": "each element's outermost atom lies at a depth of 0.0 Å for I, 0.0 Å for Ca and 0.1 Å for As", "note": "The lattice lengths are the unstrained crystal's, and the bare levels the strained film's.", "hse06_gap_eV": 2.1, "r2scan_rvv10_gap_without_spin_orbit_coupling_eV": 1.8, "spin_orbit_coupling_included": true, "bare_ionisation_energy_eV": 4.28, "bare_electron_affinity_eV": 2.17}, "fit": "2 cells of Ca₂AsI(10-14) on 4 of CdZnTe₂(001), with [20-2-1] along [010], in 78.5 Å² and 112 atoms; the film is strained by +1.3% and −1.1% in the plane and +0.2% along its normal", "values": {"valence_offset_eV": -0.34, "conduction_offset_eV": 0.24, "work_of_separation_J_per_m2": 0.89, "shortest_distance_across_A": 2.44, "interface_dipole_eV": -1.26, "alignment": "straddling (type I), with the lower conduction edge in CdZnTe₂ and the higher valence edge in CdZnTe₂"}, "standard_errors": {}, "definitions": {"valence_offset_eV": "The film's valence edge less the substrate's.", "conduction_offset_eV": "The film's conduction edge less the substrate's.", "work_of_separation_J_per_m2": "The energy to part the interface into two relaxed slabs, with the film still strained.", "shortest_distance_across_A": "The shortest distance between an atom of the substrate and one of the film.", "interface_dipole_eV": "How far joining raises the film's levels against the substrate's, from where a common vacuum level puts them."}, "search": ["the learned potential PET-MAD, with D3's dispersion, relaxed 32 placings, and has a work of separation of 0.89 J/m² for this one", "CdZnTe₂(001) is made neutral by a partly filled outer plane, and ends, before relaxing and in 2 cells of its face, in Zn, Te₂ at 1.5 Å", "Ca₂AsI ends, before relaxing and in one cell of its face, in CaAsI, Ca at 0.5 Å", "CdZnTe₂'s indices are on its ordered cell's axes, and its (001) is the (100) face of its parent zincblende"], "other_endings": [], "bonding": "shortest distance across 2.44 Å (As–Zn, the film's atom first); contacts within 1.17 times their covalent radii and 0.7 Å of both atoms' shortest: As–Zn 2.5 per nm² at 2.44–2.45 Å, Ca–Te 5.1 per nm² at 3.05–3.18 Å", "structure": {"cell_A": [[0.0, 8.861, 0.0], [-8.861, 0.0, 0.0], [0.0, 0.0, 56.0]], "symbols": "Zn Te Te Cd Cd Te Te Zn Zn Te Te Cd Cd Te Te Zn Zn Te Te Cd Cd Te Te Zn Zn Te Te Cd Cd Te Te Zn Zn Te Te Cd Cd Te Te Zn Zn Te Te Cd Cd Te Te Zn Zn Te Te Cd Cd Te Te Zn Zn Te Te Cd Cd Te Te Zn Ca As I Ca Ca As I Ca Ca As I Ca Ca As I Ca Ca As I Ca Ca As I Ca Ca As I Ca Ca As I Ca Ca As I Ca Ca As I Ca Ca As I Ca Ca As I Ca", "substrate_atoms": 64, "positions_from_the_learned_potential_A": [[-6.64, 2.22, 7.32], [-6.64, 4.67, 7.32], [-2.21, 4.21, 7.32], [-8.85, 8.86, 9.1], [-8.85, 4.43, 9.1], [-0.01, 6.64, 10.85], [-8.85, 2.21, 10.85], [-6.65, 2.22, 12.3], [-6.65, 6.65, 12.3], [-6.65, 4.43, 13.76], [-2.22, 4.43, 13.76], [0.0, 0.0, 15.49], [0.0, 4.43, 15.49], [0.0, 6.65, 17.21], [0.0, 2.22, 17.21], [-6.65, 2.22, 18.68], [-6.65, 6.65, 18.68], [-6.65, 4.43, 20.14], [-2.22, 4.43, 20.14], [0.0, 0.0, 21.87], [0.0, 4.43, 21.87], [0.0, 6.65, 23.59], [0.0, 2.22, 23.59], [-6.65, 2.22, 25.06], [-6.65, 6.65, 25.06], [-6.65, 4.43, 26.53], [-2.22, 4.44, 26.53], [-8.86, 8.81, 28.21], [-0.0, 4.48, 28.27], [-0.09, 6.67, 30.03], [-8.8, 2.19, 29.91], [-6.65, 7.5, 30.91], [-2.21, 6.65, 7.32], [-2.21, 0.24, 7.32], [-6.64, 8.64, 7.32], [-4.42, 4.43, 9.1], [-4.42, 8.86, 9.1], [-4.44, 2.21, 10.85], [-4.42, 6.64, 10.85], [-2.22, 6.65, 12.3], [-2.22, 2.22, 12.3], [-2.22, 0.0, 13.76], [-6.65, 0.0, 13.76], [-4.43, 4.43, 15.49], [-4.43, 0.0, 15.49], [-4.43, 2.22, 17.21], [-4.43, 6.65, 17.21], [-2.22, 6.65, 18.68], [-2.22, 2.22, 18.68], [-2.22, 0.0, 20.14], [-6.65, 0.0, 20.14], [-4.43, 4.43, 21.87], [-4.43, 0.0, 21.87], [-4.43, 2.22, 23.59], [-4.43, 6.65, 23.59], [-2.22, 6.65, 25.06], [-2.22, 2.22, 25.06], [-2.22, 8.86, 26.5], [-6.64, 8.85, 26.5], [-4.43, 4.48, 28.27], [-4.42, 8.81, 28.21], [-4.51, 2.19, 29.91], [-4.35, 6.67, 30.04], [-2.23, 1.37, 30.85], [-6.66, 5.38, 48.64], [-4.45, 7.16, 48.62], [-4.44, 2.8, 48.68], [-2.24, 0.19, 48.37], [-4.45, 7.41, 45.71], [-2.23, 0.44, 45.49], [-2.23, 4.87, 45.44], [-4.44, 2.33, 45.29], [-6.66, 0.66, 42.6], [-4.44, 2.54, 42.37], [-4.44, 6.98, 42.37], [-2.23, 4.43, 42.14], [-4.44, 2.77, 39.47], [-2.23, 4.65, 39.24], [-2.23, 0.22, 39.24], [-4.44, 6.54, 39.01], [-6.66, 4.89, 36.33], [-4.41, 6.78, 36.11], [-4.48, 2.3, 36.19], [-2.23, 8.69, 35.91], [-4.33, 6.92, 33.18], [-6.66, 8.75, 33.01], [-2.23, 4.38, 33.13], [-4.58, 1.92, 32.94], [-2.23, 5.38, 48.64], [-0.02, 7.16, 48.62], [-0.01, 2.8, 48.68], [-6.67, 0.19, 48.37], [-0.02, 7.41, 45.71], [-6.66, 0.44, 45.49], [-6.66, 4.87, 45.44], [-0.01, 2.33, 45.29], [-2.23, 0.66, 42.6], [-0.01, 2.54, 42.37], [-0.01, 6.98, 42.37], [-6.66, 4.43, 42.14], [-0.01, 2.77, 39.47], [-6.66, 4.65, 39.24], [-6.66, 0.22, 39.24], [-0.01, 6.54, 39.01], [-2.23, 4.87, 36.33], [-0.04, 6.78, 36.11], [-8.84, 2.3, 36.19], [-6.66, 8.58, 35.9], [-0.13, 6.93, 33.17], [-2.23, 0.19, 33.01], [-6.66, 4.39, 33.12], [-8.74, 1.92, 32.94]], "relaxed_positions_A": [[-6.64, 2.22, 7.32], [-6.64, 4.67, 7.32], [-2.21, 4.21, 7.32], [-8.85, 8.86, 9.1], [-8.85, 4.43, 9.1], [-0.01, 6.64, 10.85], [-8.85, 2.21, 10.85], [-6.65, 2.22, 12.3], [-6.65, 6.65, 12.3], [-6.65, 4.43, 13.76], [-2.22, 4.43, 13.76], [0.0, 0.0, 15.49], [0.0, 4.43, 15.49], [0.0, 6.65, 17.21], [0.0, 2.22, 17.21], [-6.65, 2.22, 18.68], [-6.65, 6.65, 18.68], [-6.65, 4.43, 20.14], [-2.22, 4.43, 20.14], [0.0, 0.0, 21.87], [0.0, 4.43, 21.87], [0.0, 6.65, 23.59], [0.0, 2.22, 23.59], [-6.65, 2.22, 25.06], [-6.65, 6.65, 25.06], [-6.64, 4.43, 26.53], [-2.21, 4.44, 26.53], [-8.86, 8.81, 28.21], [-0.0, 4.48, 28.27], [-0.09, 6.67, 30.03], [-8.8, 2.19, 29.91], [-6.65, 7.54, 30.9], [-2.21, 6.65, 7.32], [-2.21, 0.24, 7.32], [-6.64, 8.64, 7.32], [-4.42, 4.43, 9.1], [-4.42, 8.86, 9.1], [-4.44, 2.21, 10.85], [-4.42, 6.64, 10.85], [-2.22, 6.65, 12.3], [-2.22, 2.22, 12.3], [-2.22, 0.0, 13.76], [-6.65, 0.0, 13.76], [-4.43, 4.43, 15.49], [-4.43, 0.0, 15.49], [-4.43, 2.22, 17.21], [-4.43, 6.65, 17.21], [-2.22, 6.65, 18.68], [-2.22, 2.22, 18.68], [-2.22, 0.0, 20.14], [-6.65, 0.0, 20.14], [-4.43, 4.43, 21.87], [-4.43, 0.0, 21.87], [-4.43, 2.22, 23.59], [-4.43, 6.65, 23.59], [-2.22, 6.65, 25.06], [-2.22, 2.22, 25.06], [-2.21, 8.86, 26.5], [-6.64, 8.85, 26.5], [-4.43, 4.48, 28.27], [-4.43, 8.81, 28.21], [-4.5, 2.19, 29.91], [-4.35, 6.68, 30.03], [-2.22, 1.33, 30.85], [-6.66, 5.38, 48.66], [-4.45, 7.16, 48.63], [-4.44, 2.8, 48.7], [-2.23, 0.19, 48.38], [-4.45, 7.41, 45.73], [-2.23, 0.44, 45.5], [-2.23, 4.86, 45.46], [-4.44, 2.33, 45.3], [-6.66, 0.66, 42.62], [-4.44, 2.54, 42.39], [-4.44, 6.97, 42.39], [-2.23, 4.43, 42.16], [-4.44, 2.77, 39.48], [-2.23, 4.65, 39.25], [-2.23, 0.22, 39.25], [-4.44, 6.54, 39.02], [-6.66, 4.89, 36.34], [-4.41, 6.78, 36.13], [-4.48, 2.3, 36.19], [-2.22, 8.69, 35.93], [-4.32, 6.94, 33.2], [-6.65, 8.76, 33.01], [-2.22, 4.39, 33.12], [-4.57, 1.93, 32.95], [-2.23, 5.38, 48.66], [-0.01, 7.16, 48.63], [-0.01, 2.8, 48.7], [-6.66, 0.19, 48.38], [-0.02, 7.41, 45.73], [-6.66, 0.44, 45.5], [-6.66, 4.86, 45.46], [-0.01, 2.33, 45.3], [-2.23, 0.66, 42.62], [-0.01, 2.54, 42.39], [-0.01, 6.97, 42.39], [-6.66, 4.43, 42.16], [-0.01, 2.77, 39.48], [-6.66, 4.65, 39.25], [-6.66, 0.22, 39.25], [-0.01, 6.54, 39.02], [-2.22, 4.88, 36.35], [-0.04, 6.78, 36.12], [-8.83, 2.3, 36.19], [-6.66, 8.58, 35.91], [-0.12, 6.94, 33.2], [-2.22, 0.2, 33.02], [-6.65, 4.4, 33.12], [-8.74, 1.93, 32.95]], "largest_force_eV_per_A": 0.024}, "notes_on_the_results": {"known_limit": "Our DFT code often warns that a k-mesh, which is shifted off Γ, lacks the crystal's symmetry. For 107 bulk crystals with that warning, the HSE06 gaps were within 0.1 eV of VASP's. Its effect on the slabs is untested. ", "warnings": ["CdZnTe₂'s bare levels, and so the dipole, are those of its partly filled plane, and may be far from a real surface's. So may the line-up, where the crystals hardly bond.", "Alone, the slab of CdZnTe₂ has rearranged, moving an atom of Zn by 1.4 Å. Its bare levels are that slab's, and the work is measured against it."]}, "run_times": ["structure search with the learned potential PET-MAD and D3 (112 atoms): 149 s on 16 vCPUs (Intel Xeon).", "r²SCAN+rVV10 potentials and edges of a bulk crystal in our DFT code, 2 runs (4 atoms): 5 to 8 s each on 16 vCPUs (AMD EPYC).", "HSE06 band edges of a bulk crystal in our DFT code, 2 runs (4 atoms): 8 to 9 s each on 16 vCPUs (AMD EPYC).", "r²SCAN+rVV10 relaxation of a slab in our DFT code, 3 runs (48 to 112 atoms): 23 to 173 s each on 16 vCPUs (AMD EPYC, Intel Xeon).", "r²SCAN+rVV10 single point of a slab in our DFT code, 3 runs (48 to 112 atoms): 43 to 294 s each on 16 vCPUs (AMD EPYC)."]}